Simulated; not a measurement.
{"material": "Pm-3m SrTiO₃(110) on Pmc2₁ InGaN₂(100) [wurtzite (11-20)]", "family": "junctions of semiconductors and insulators", "design": {"substrate": "InGaN2", "film": "SrTiO3", "fit": 1}, "method": "One abrupt interface between two stoichiometric slabs in vacuum, at 0 K, with the film strained to the substrate. Indices are on the axes of each space group's standard setting. Each crystal was relaxed beforehand in r²SCAN+rVV10 in VASP. The learned potential PET-MAD ranked its faces and endings, and with D3 chose the arrangement, and but for magnetic metals and some other magnets set the film's thinning and inner displacements and each slab's far face, which DFT holds as they are. r²SCAN+rVV10 in our DFT code (PAW, 480 eV, dipole correction) relaxed up to 6 Å on each side of the interface, and the same atoms of each slab alone, for up to three pairs of endings. The values are those of the pair with the highest work of separation less the cost of its two cuts, which is the potential's less what the bare slabs gain in DFT. Band edges are those of the unstrained bulk crystals in HSE06, plus any spin–orbit shift from r²SCAN in VASP, lined up by the atoms' potentials in each slab's middle, and followed to the interface along any field there.", "check_against_measurements": {"summary": "The valence offsets were compared with published measurements on 103 pairs, whatever face was measured, and the conduction offsets on 40, many of them derived from measured gaps. They were 0.91 and 0.93 eV off (root mean square). Half of the valence offsets were within 0.38 eV, but 19 missed by over 1 eV, and the worst by 3.9 eV. Sorted afterwards, those with a face that is said to be made neutral by a partly filled plane, or with a warning of a field, did no better than predicting no change, and those with a gap of over 6 eV were about 1.2 eV off. The work and the dipole are unchecked. About a fifth of the library was added after this comparison: most of its magnets, ordered alloys and semimetals, every crystal of over 24 atoms, and those with Pr, Nd or a noble gas.", "properties": {"valence offset": {"bar": "missed, with a mean error in a change of 0.92 eV, against a bar of 0.35 and 1.76 for predicting no change", "least_change_taken_as_resolved": "0.95 eV"}, "conduction offset": {"bar": "missed, with a mean error in a change of 0.70 eV, against a bar of 0.35 and 1.42 for predicting no change", "least_change_taken_as_resolved": "0.95 eV"}}}, "warnings": ["Under this face, InGaN₂'s ordered cell has planes with unlike shares of In and Ga, where a random alloy's are alike. So its bare levels and the values belong to this ordering and ending, and needn't be the alloy's.", "InGaN₂ is a small ordered cell, which stands for a crystal whose mixed atoms are usually disordered. Its gap and band edges may differ from a random one's by a few tenths of an eV.", "Nothing tests how far the two crystals would react in time, or whether this interface could be grown. Other faces, endings or oxygen contents can give very different values."], "caution": "Some of these results are doubtful; see the notes after them.", "substrate": {"formula": "InGaN2", "space_group": "Pmc2_1", "lattice_lengths_A": [3.341, 5.848, 5.45], "face": "(100)", "cells_in_the_ending": 1, "outer_planes_before_relaxing": "Ga₂N₂, In₂N₂ at 1.7 Å", "on_the_relaxed_bare_face": "each element's outermost atom lies at a depth of 0.0 Å for N, 0.3 Å for Ga and 1.6 Å for In", "hse06_gap_eV": 1.59, "r2scan_rvv10_gap_without_spin_orbit_coupling_eV": 0.82, "spin_orbit_coupling_included": true, "bare_ionisation_energy_eV": 6.71, "bare_electron_affinity_eV": 5.12}, "film": {"formula": "SrTiO3", "space_group": "Pm-3m", "lattice_lengths_A": [3.902, 3.902, 3.902], "face": "(110)", "cells_in_the_ending": 1, "outer_planes_before_relaxing": "O, SrTiO at 1.4 Å, O₂ at 2.8 Å (the cut goes through a plane of O₂, and leaves it partly filled, with O)", "on_the_relaxed_bare_face": "each element's outermost atom lies at a depth of 0.0 Å for O, 1.0 Å for Sr and 1.1 Å for Ti", "note": "The lattice lengths are the unstrained crystal's, and the bare levels the strained film's.", "hse06_gap_eV": 3.34, "r2scan_rvv10_gap_without_spin_orbit_coupling_eV": 2.27, "spin_orbit_coupling_included": true, "bare_ionisation_energy_eV": 7.19, "bare_electron_affinity_eV": 3.86}, "fit": "3 cells of SrTiO₃(110) on 2 of InGaN₂(100), with [1-10] along [001], in 63.7 Å² and 217 atoms; the film is strained by −0.1% and −1.2% in the plane and +0.5% along its normal", "values": {"valence_offset_eV": -1.64, "conduction_offset_eV": 0.1, "work_of_separation_J_per_m2": 1.58, "shortest_distance_across_A": 1.9, "interface_dipole_eV": -1.16, "alignment": "between types I and II, as the two conduction edges are nearly level"}, "standard_errors": {}, "definitions": {"valence_offset_eV": "The film's valence edge less the substrate's.", "conduction_offset_eV": "The film's conduction edge less the substrate's.", "work_of_separation_J_per_m2": "The energy to part the interface into two relaxed slabs, with the film still strained.", "shortest_distance_across_A": "The shortest distance between an atom of the substrate and one of the film.", "interface_dipole_eV": "How far joining raises the film's levels against the substrate's, from where a common vacuum level puts them."}, "search": ["the learned potential PET-MAD, with D3's dispersion, relaxed 32 placings of 2 pairs of endings, and has a work of separation of 1.54 J/m² for this one", "InGaN₂ ends, before relaxing and in one cell of its face, in Ga₂N₂, In₂N₂ at 1.7 Å", "SrTiO₃ ends, before relaxing and in one cell of its face, in O, SrTiO at 1.4 Å, O₂ at 2.8 Å (the cut goes through a plane of O₂, and leaves it partly filled, with O)", "InGaN₂'s indices are on its ordered cell's axes, and its (100) is the (11-20) face of its parent wurtzite"], "other_endings": ["in the same DFT with InGaN₂ ending in In₂N₂, Ga₂N₂ at 1.7 Å, which ranks 0.65 J/m² behind: valence offset −1.34 eV, conduction offset +0.40 eV, dipole +0.32 eV and work of separation 0.93 J/m², with a bare ionisation energy of 5.53 eV for InGaN₂ and O–In nearest across (its joined cell's furthest atom, of O, moved 0.72 Å; less sure, for a rearranged bare slab)"], "bonding": "shortest distance across 1.90 Å (O–Ga, the film's atom first); contacts within 1.17 times their covalent radii and 0.7 Å of both atoms' shortest: O–Ga 6.3 per nm² at 1.90–1.98 Å, Ti–N 1.6 per nm² at 2.16 Å, Sr–N 4.7 per nm² at 2.56–2.87 Å", "structure": {"cell_A": [[5.45, 0.0, 0.0], [0.0, 11.697, 0.0], [0.0, 0.0, 56.0]], "symbols": "In In N N Ga Ga N N In In N N Ga Ga N N In In N N Ga Ga N N In In N N Ga Ga N N In In N N Ga Ga N N In In N N Ga Ga N N In In N N Ga Ga N N In In N N Ga Ga N N In In N N Ga Ga N N In In N N Ga Ga N N In In N N Ga Ga N N In In N N Ga Ga N N In In N N Ga Ga N N In In N N Ga Ga N N O Sr Ti O O O Sr Ti O O O Sr Ti O O O Sr Ti O O O Sr Ti O O O Sr Ti O O O Sr Ti O O O Sr Ti O O O Sr Ti O O O Sr Ti O O O Sr Ti O O O Sr Ti O O O Sr Ti O O O Sr Ti O O O Sr Ti O O O Sr Ti O O O Sr Ti O O O Sr Ti O O O Sr Ti O O O Sr Ti O O O Sr Ti O O", "substrate_atoms": 112, "positions_from_the_learned_potential_A": [[0.11, 4.96, 7.25], [2.84, 0.89, 7.26], [2.16, 4.76, 7.15], [4.89, 1.09, 7.15], [2.73, 3.87, 8.76], [0.0, 1.98, 8.76], [4.67, 3.75, 8.76], [1.95, 2.1, 8.76], [0.0, 4.83, 10.46], [2.73, 1.01, 10.46], [2.18, 4.77, 10.46], [4.9, 1.08, 10.46], [2.73, 3.86, 12.12], [0.01, 1.99, 12.12], [4.68, 3.76, 12.12], [1.95, 2.09, 12.12], [0.0, 4.84, 13.79], [2.73, 1.01, 13.79], [2.17, 4.77, 13.79], [4.9, 1.08, 13.79], [2.73, 3.86, 15.47], [0.01, 1.99, 15.47], [4.68, 3.76, 15.47], [1.95, 2.09, 15.47], [0.0, 4.84, 17.14], [2.73, 1.01, 17.14], [2.17, 4.77, 17.14], [4.9, 1.08, 17.14], [2.73, 3.86, 18.81], [0.01, 1.99, 18.81], [4.68, 3.76, 18.81], [1.95, 2.09, 18.81], [0.0, 4.84, 20.48], [2.73, 1.01, 20.48], [2.17, 4.77, 20.48], [4.9, 1.08, 20.48], [2.73, 3.86, 22.15], [0.01, 1.99, 22.15], [4.68, 3.76, 22.15], [1.95, 2.09, 22.15], [0.0, 4.84, 23.82], [2.73, 1.01, 23.82], [2.17, 4.77, 23.82], [4.9, 1.08, 23.82], [2.75, 3.91, 25.49], [0.03, 2.04, 25.45], [4.7, 3.83, 25.59], [1.96, 2.14, 25.43], [5.44, 4.87, 27.38], [2.76, 0.91, 27.0], [2.19, 4.78, 27.21], [4.9, 1.09, 27.07], [2.81, 3.56, 28.59], [0.18, 1.92, 28.66], [4.72, 3.65, 29.13], [2.06, 1.86, 28.65], [0.11, 10.81, 7.25], [2.84, 6.74, 7.26], [2.16, 10.61, 7.15], [4.89, 6.93, 7.15], [2.73, 9.72, 8.76], [0.0, 7.83, 8.76], [4.67, 9.6, 8.76], [1.95, 7.94, 8.76], [0.0, 10.68, 10.46], [2.73, 6.86, 10.46], [2.18, 10.62, 10.46], [4.9, 6.93, 10.46], [2.73, 9.71, 12.12], [0.01, 7.84, 12.12], [4.68, 9.61, 12.12], [1.95, 7.93, 12.12], [0.0, 10.69, 13.79], [2.73, 6.86, 13.79], [2.17, 10.62, 13.79], [4.9, 6.93, 13.79], [2.73, 9.71, 15.47], [0.01, 7.84, 15.47], [4.68, 9.61, 15.47], [1.95, 7.93, 15.47], [0.0, 10.69, 17.14], [2.73, 6.86, 17.14], [2.17, 10.62, 17.14], [4.9, 6.93, 17.14], [2.73, 9.71, 18.81], [0.01, 7.84, 18.81], [4.68, 9.61, 18.81], [1.95, 7.93, 18.81], [0.0, 10.69, 20.48], [2.73, 6.86, 20.48], [2.17, 10.62, 20.48], [4.9, 6.93, 20.48], [2.73, 9.71, 22.15], [0.01, 7.84, 22.15], [4.68, 9.61, 22.15], [1.95, 7.93, 22.15], [0.0, 10.69, 23.82], [2.73, 6.86, 23.82], [2.17, 10.62, 23.82], [4.9, 6.93, 23.82], [2.72, 9.63, 25.41], [5.44, 7.81, 25.49], [4.66, 9.59, 25.48], [1.94, 7.86, 25.53], [5.38, 10.72, 27.17], [2.65, 6.89, 27.36], [2.08, 10.6, 26.94], [4.84, 6.96, 27.17], [2.62, 9.78, 28.56], [5.35, 8.13, 28.66], [4.52, 9.88, 28.95], [1.8, 8.06, 28.98], [1.83, 11.18, 48.85], [2.96, 9.23, 47.77], [0.43, 11.18, 47.82], [0.01, 9.23, 47.95], [4.09, 11.18, 46.53], [1.36, 11.18, 46.27], [0.2, 9.23, 44.99], [2.96, 11.18, 45.04], [2.89, 9.23, 45.03], [1.54, 11.18, 43.64], [4.26, 11.18, 43.64], [2.9, 9.23, 42.25], [0.17, 11.18, 42.25], [0.17, 9.23, 42.25], [4.26, 11.18, 40.86], [1.54, 11.18, 40.86], [0.17, 9.23, 39.48], [2.9, 11.18, 39.48], [2.9, 9.23, 39.48], [1.54, 11.18, 38.09], [4.26, 11.18, 38.09], [2.9, 9.23, 36.7], [0.17, 11.18, 36.7], [0.17, 9.23, 36.7], [4.26, 11.14, 35.28], [1.53, 11.18, 35.32], [0.19, 9.37, 34.03], [2.94, 11.25, 33.86], [2.85, 9.23, 33.91], [1.41, 11.43, 32.55], [4.14, 11.21, 32.41], [3.09, 9.15, 31.3], [0.39, 11.09, 31.0], [0.3, 9.23, 31.49], [1.86, 10.89, 29.97], [1.83, 3.38, 48.85], [2.96, 1.44, 47.77], [0.43, 3.39, 47.82], [0.01, 1.44, 47.95], [4.09, 3.39, 46.53], [1.36, 3.38, 46.27], [0.2, 1.43, 44.99], [2.96, 3.38, 45.04], [2.89, 1.44, 45.03], [1.54, 3.38, 43.64], [4.26, 3.38, 43.64], [2.9, 1.43, 42.25], [0.17, 3.38, 42.25], [0.17, 1.43, 42.25], [4.26, 3.38, 40.86], [1.54, 3.38, 40.86], [0.17, 1.43, 39.48], [2.9, 3.38, 39.48], [2.9, 1.43, 39.48], [1.54, 3.38, 38.09], [4.26, 3.38, 38.09], [2.9, 1.43, 36.7], [0.17, 3.38, 36.7], [0.17, 1.43, 36.7], [4.31, 3.4, 35.26], [1.58, 3.4, 35.35], [0.16, 1.45, 33.98], [2.88, 3.36, 33.83], [2.97, 1.43, 34.03], [1.39, 3.13, 32.64], [4.15, 3.3, 32.35], [2.88, 1.43, 31.03], [0.29, 3.65, 31.05], [5.37, 1.19, 30.48], [1.88, 3.85, 30.22], [1.83, 7.28, 48.85], [2.96, 5.34, 47.77], [0.43, 7.29, 47.82], [0.01, 5.34, 47.95], [4.09, 7.28, 46.53], [1.36, 7.28, 46.27], [0.2, 5.33, 44.99], [2.96, 7.28, 45.04], [2.89, 5.33, 45.03], [1.54, 7.28, 43.64], [4.26, 7.28, 43.64], [2.9, 5.33, 42.25], [0.17, 7.28, 42.25], [0.17, 5.33, 42.25], [4.26, 7.28, 40.86], [1.54, 7.28, 40.86], [0.17, 5.33, 39.48], [2.9, 7.28, 39.48], [2.9, 5.33, 39.48], [1.54, 7.28, 38.09], [4.26, 7.28, 38.09], [2.9, 5.33, 36.7], [0.17, 7.28, 36.7], [0.17, 5.33, 36.7], [4.14, 7.28, 35.44], [1.44, 7.27, 35.21], [0.19, 5.22, 34.04], [2.9, 7.31, 34.01], [2.9, 5.31, 33.87], [1.92, 7.26, 32.34], [4.54, 7.32, 32.86], [3.13, 5.49, 31.26], [0.24, 7.37, 31.46], [0.23, 5.37, 31.5], [4.48, 7.22, 30.1]], "relaxed_positions_A": [[0.11, 4.96, 7.25], [2.84, 0.89, 7.26], [2.16, 4.76, 7.15], [4.89, 1.09, 7.15], [2.73, 3.87, 8.76], [0.0, 1.98, 8.76], [4.67, 3.75, 8.76], [1.95, 2.1, 8.76], [0.0, 4.83, 10.46], [2.73, 1.01, 10.46], [2.18, 4.77, 10.46], [4.9, 1.08, 10.46], [2.73, 3.86, 12.12], [0.01, 1.99, 12.12], [4.68, 3.76, 12.12], [1.95, 2.09, 12.12], [0.0, 4.84, 13.79], [2.73, 1.01, 13.79], [2.17, 4.77, 13.79], [4.9, 1.08, 13.79], [2.73, 3.86, 15.47], [0.01, 1.99, 15.47], [4.68, 3.76, 15.47], [1.95, 2.09, 15.47], [0.0, 4.84, 17.14], [2.73, 1.01, 17.14], [2.17, 4.77, 17.14], [4.9, 1.08, 17.14], [2.73, 3.86, 18.81], [0.01, 1.99, 18.81], [4.68, 3.76, 18.81], [1.95, 2.09, 18.81], [0.0, 4.84, 20.48], [2.73, 1.01, 20.48], [2.17, 4.77, 20.48], [4.9, 1.08, 20.48], [2.73, 3.86, 22.15], [0.01, 1.99, 22.15], [4.68, 3.76, 22.15], [1.95, 2.09, 22.15], [0.0, 4.84, 23.82], [2.73, 1.01, 23.82], [2.17, 4.77, 23.82], [4.9, 1.08, 23.82], [2.75, 3.91, 25.49], [0.03, 2.04, 25.45], [4.71, 3.84, 25.59], [1.96, 2.14, 25.43], [5.44, 4.87, 27.38], [2.76, 0.91, 26.99], [2.19, 4.77, 27.21], [4.91, 1.1, 27.07], [2.82, 3.55, 28.58], [0.18, 1.92, 28.67], [4.72, 3.65, 29.14], [2.06, 1.85, 28.65], [0.11, 10.81, 7.25], [2.84, 6.74, 7.26], [2.16, 10.61, 7.15], [4.89, 6.93, 7.15], [2.73, 9.72, 8.76], [0.0, 7.83, 8.76], [4.67, 9.6, 8.76], [1.95, 7.94, 8.76], [0.0, 10.68, 10.46], [2.73, 6.86, 10.46], [2.18, 10.62, 10.46], [4.9, 6.93, 10.46], [2.73, 9.71, 12.12], [0.01, 7.84, 12.12], [4.68, 9.61, 12.12], [1.95, 7.93, 12.12], [0.0, 10.69, 13.79], [2.73, 6.86, 13.79], [2.17, 10.62, 13.79], [4.9, 6.93, 13.79], [2.73, 9.71, 15.47], [0.01, 7.84, 15.47], [4.68, 9.61, 15.47], [1.95, 7.93, 15.47], [0.0, 10.69, 17.14], [2.73, 6.86, 17.14], [2.17, 10.62, 17.14], [4.9, 6.93, 17.14], [2.73, 9.71, 18.81], [0.01, 7.84, 18.81], [4.68, 9.61, 18.81], [1.95, 7.93, 18.81], [0.0, 10.69, 20.48], [2.73, 6.86, 20.48], [2.17, 10.62, 20.48], [4.9, 6.93, 20.48], [2.73, 9.71, 22.15], [0.01, 7.84, 22.15], [4.68, 9.61, 22.15], [1.95, 7.93, 22.15], [0.0, 10.69, 23.82], [2.73, 6.86, 23.82], [2.17, 10.62, 23.82], [4.9, 6.93, 23.82], [2.72, 9.62, 25.41], [5.44, 7.81, 25.48], [4.66, 9.59, 25.49], [1.94, 7.85, 25.54], [5.39, 10.72, 27.17], [2.66, 6.9, 27.36], [2.07, 10.59, 26.94], [4.84, 6.96, 27.16], [2.62, 9.78, 28.55], [5.35, 8.13, 28.65], [4.52, 9.88, 28.95], [1.8, 8.06, 28.99], [1.84, 11.19, 48.85], [2.97, 9.24, 47.76], [0.44, 11.19, 47.82], [0.02, 9.24, 47.95], [4.1, 11.19, 46.52], [1.37, 11.19, 46.26], [0.21, 9.24, 44.98], [2.96, 11.19, 45.03], [2.9, 9.24, 45.02], [1.54, 11.19, 43.63], [4.27, 11.19, 43.63], [2.91, 9.24, 42.25], [0.18, 11.19, 42.25], [0.18, 9.24, 42.25], [4.27, 11.19, 40.86], [1.54, 11.19, 40.86], [0.18, 9.24, 39.47], [2.91, 11.19, 39.47], [2.91, 9.24, 39.47], [1.54, 11.19, 38.09], [4.27, 11.19, 38.09], [2.91, 9.24, 36.7], [0.18, 11.19, 36.7], [0.18, 9.24, 36.7], [4.27, 11.15, 35.28], [1.54, 11.19, 35.32], [0.2, 9.37, 34.02], [2.94, 11.25, 33.86], [2.86, 9.25, 33.91], [1.42, 11.44, 32.55], [4.15, 11.21, 32.41], [3.1, 9.16, 31.3], [0.4, 11.09, 31.0], [0.31, 9.23, 31.49], [1.86, 10.9, 29.97], [1.84, 3.39, 48.85], [2.97, 1.44, 47.76], [0.44, 3.39, 47.82], [0.02, 1.44, 47.95], [4.1, 3.39, 46.52], [1.37, 3.39, 46.26], [0.21, 1.44, 44.98], [2.96, 3.39, 45.03], [2.9, 1.44, 45.02], [1.54, 3.39, 43.63], [4.27, 3.39, 43.63], [2.91, 1.44, 42.25], [0.18, 3.39, 42.25], [0.18, 1.44, 42.25], [4.27, 3.39, 40.86], [1.54, 3.39, 40.86], [0.18, 1.44, 39.47], [2.91, 3.39, 39.47], [2.91, 1.44, 39.47], [1.54, 3.39, 38.09], [4.27, 3.39, 38.09], [2.91, 1.44, 36.7], [0.18, 3.39, 36.7], [0.18, 1.44, 36.7], [4.32, 3.41, 35.26], [1.59, 3.41, 35.36], [0.16, 1.45, 33.97], [2.89, 3.36, 33.83], [2.98, 1.44, 34.03], [1.4, 3.14, 32.65], [4.16, 3.33, 32.35], [2.89, 1.44, 31.04], [0.29, 3.65, 31.04], [5.37, 1.2, 30.49], [1.9, 3.83, 30.22], [1.84, 7.29, 48.85], [2.97, 5.34, 47.76], [0.44, 7.29, 47.82], [0.02, 5.34, 47.95], [4.1, 7.29, 46.52], [1.37, 7.29, 46.26], [0.21, 5.34, 44.98], [2.96, 7.29, 45.03], [2.9, 5.34, 45.02], [1.54, 7.29, 43.63], [4.27, 7.29, 43.63], [2.91, 5.34, 42.25], [0.18, 7.29, 42.25], [0.18, 5.34, 42.25], [4.27, 7.29, 40.86], [1.54, 7.29, 40.86], [0.18, 5.34, 39.47], [2.91, 7.29, 39.47], [2.91, 5.34, 39.47], [1.54, 7.29, 38.09], [4.27, 7.29, 38.09], [2.91, 5.34, 36.7], [0.18, 7.29, 36.7], [0.18, 5.34, 36.7], [4.16, 7.29, 35.44], [1.45, 7.28, 35.22], [0.2, 5.23, 34.03], [2.91, 7.3, 34.0], [2.91, 5.32, 33.88], [1.93, 7.27, 32.35], [4.56, 7.32, 32.86], [3.13, 5.49, 31.25], [0.25, 7.37, 31.45], [0.25, 5.38, 31.49], [4.49, 7.22, 30.09]], "largest_force_eV_per_A": 0.011}, "notes_on_the_results": {"warnings": ["SrTiO₃'s bare levels, and so the dipole, are those of its partly filled plane, and may be far from a real surface's. So may the line-up, where the crystals hardly bond.", "The joined cell has rearranged, moving an atom of O in SrTiO₃ by 2.5 Å, and another search could end elsewhere.", "Alone, the slab of SrTiO₃ has rearranged, moving an atom of O by 2.5 Å, much as in the joined cell. Its bare levels are that slab's, and the work is measured against it."]}, "run_times": ["structure search with the learned potential PET-MAD and D3 (217 atoms): 788 s on 16 vCPUs (AMD EPYC).", "r²SCAN+rVV10 potentials and edges of a bulk crystal in our DFT code, 2 runs (5 to 8 atoms): 4 s each on 16 vCPUs (AMD EPYC).", "HSE06 band edges of a bulk crystal in our DFT code, 2 runs (5 to 8 atoms): 5 to 22 s each on 16 vCPUs (AMD EPYC, Intel Xeon).", "r²SCAN+rVV10 relaxation of a slab in our DFT code, 5 runs (105 to 217 atoms): 77 to 1,406 s each on 16 vCPUs (AMD EPYC, Intel Xeon).", "r²SCAN+rVV10 single point of a slab in our DFT code, 5 runs (105 to 217 atoms): 59 to 273 s each on 16 vCPUs (AMD EPYC, Intel Xeon)."]}